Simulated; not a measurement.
{"property": "the segregation of a surface solute to a step, and its effect on the step's energy", "crystal": "fcc Co", "terrace": "(111)", "step": "the B step (close-packed, with a triangular microfacet)", "guest": "Si", "series": ["Solutes at the B step (close-packed, with a triangular microfacet) on fcc Co(111), by the guest", "Si as a solute at steps, by the surface and its step"], "method": "Plane-wave PAW DFT in VASP 6.6.1, in r²SCAN+rVV10, PBEsol and RPBE, with the datasets Si and Co (made for PBE), a cutoff of 400 eV and 0.3 eV of first-order Methfessel–Paxton smearing, from which the energies are extrapolated to none. In rVV10, b is 11.95. PBEsol relaxed the atoms, keeping their symmetry, until no force passed 0.019 eV/Å, with rough real-space projectors and 12 k-points in the whole zone. Each method's energy is a single point on that structure, stretched to the method's own bulk lattice, on 20 k-points in PBEsol and as dense a mesh in the others. The host began ferromagnetic, with collinear spins. The guest began with no moment. The guest's moment is that within its PAW sphere, and is positive along the magnetisation. There is no spin–orbit, zero-point or thermal term. No reconstruction was tried, though some real faces and edges have one. The slab is a (332) vicinal face of 81 atoms, about 5 layers thick with its lowest 39 atoms held, whose terraces are 11.3 Å wide. It has one guest in each 7.3 Å along the steps. All sites share that cell and k-mesh, and the single points have a dipole correction.", "definitions": "The guest took the place of one Co atom in the top layer: in the terrace's middle, in the step's edge, or in its foot, which is the lower terrace's first bare row. It was also added against the step, where the next row would begin, and in each sort of hollow in the terrace's middle. Those slabs have one more Co atom, which is counted at the bulk metal's energy, as if it came from a kink. Deeper sites, kinks and pairs of guests weren't tried, and any of them may lie lower. The binding is the lowest energy in the terrace's middle less the lowest at the step, so a positive one means that the guest gathers at steps. The ratio of occupancies is the Boltzmann factor of that alone, for dilute guests in equilibrium. The change in the step's energy is for moving one guest from the terraces to each 7.3 Å of step. Distances are PBEsol's, with the edge and the terrace's plane taken at the unrelaxed sites, and neighbours' coordinates are along the step, across it towards the lower terrace, and up from the terrace. A change in the work function is from the clean slab's, is converged only to about 0.04 eV, and is left out where a run's density hadn't settled enough for that.", "known_errors": "This method missed our check against 30 observations of whether a guest gathers at steps, which asked it to beat always guessing steps. The sign of r²SCAN+rVV10's binding was right in 27 of the 29 that it was run on, and PBEsol's and RPBE's in 28 of 30, exactly as many as by that guess. Every wrong sign was that of a binding within about 0.06 eV of zero, and r²SCAN+rVV10's for Fe in Pt compared unlike magnetic states. The test is weak: only two of the observed guests stay on terraces, several were seen as rows and not as single atoms, and it doesn't test the binding's size. Those counts are for our usual k-mesh. On a denser one, r²SCAN+rVV10's binding of S on Cu(100) goes from just under zero to 0.02 eV, which makes that sign wrong too. The cell's size is the largest numerical error that we found. In PBEsol tests of guests on Cu, Mo and Ru, terraces about 1.5 times as wide moved the binding by 0.01 to 0.12 eV, which is 5 to 40% of those over 0.1 eV. From five to seven layers, that of Cu in Mo ranged from 0.30 to 0.35 eV. From five to eight, that of In in Cu fell from 0.13 to 0.09 eV, though on a denser k-mesh only from 0.11 to 0.10. Denser meshes moved four guests' bindings by at most 0.02 eV (17%), but that of S on a thinner slab of Cu(100) from 0.03 to 0.06 eV. For 40 guests on Cu and Ag that we chose for their sensitivity to the mesh, one 1.4 times as dense each way as our usual one moved the bindings by a median of 0.03 eV and by at most 0.05 eV, and those over 0.1 eV by 4 to 30%. On Al, a mesh 1.7 times as dense each way as our usual one moved them by up to 0.05 eV, which took that of Ag from 0.25 to 0.20 eV (20%). Relaxing in each method moved those of In and O on Cu, which have no spin, by under 0.01 eV (5%). In r²SCAN+rVV10 it lowered that of Mo in Cu, whose moment differs between methods, by 0.03 eV (19%). Randomly moved starts found no lower site in four cases. For cobalt, r²SCAN+rVV10 may be unreliable. Unlike PBEsol, RPBE and the LDA, it puts the fcc crystal below the hcp one in our runs, and its energies of steps on fcc Co(100) are 53 to 71% above PBEsol's.", "binding_to_the_step_eV": {"r²SCAN+rVV10": 0.23, "PBEsol": 0.1, "RPBE": 0.11}, "agreement": "The methods agree on its sign, and their range is 87% of their mean.", "energies_relative_to_that_in_the_terrace_eV": {"in the edge": {"r²SCAN+rVV10": -0.23, "PBEsol": -0.1, "RPBE": -0.11}, "in the foot": {"r²SCAN+rVV10": 0.5, "PBEsol": 0.45, "RPBE": 0.39}, "added against the step": {"r²SCAN+rVV10": 0.28, "PBEsol": 0.49, "RPBE": 0.42}, "added on the terrace": {"r²SCAN+rVV10": 1.33, "PBEsol": 1.43, "RPBE": 1.21}}, "lowest_at_the_step": {"r²SCAN+rVV10": "in the edge", "PBEsol": "in the edge", "RPBE": "in the edge"}, "check_of_the_k_mesh": "On the relaxations' mesh, which is about 1.5 times as coarse each way, PBEsol's binding changes by +20 meV (20%), and its energies relative to the terrace by up to 20 meV. The values' own mesh usually errs by much less.", "log10_of_the_ratio_of_the_best_step_site's_occupancy_to_the_best_terrace_site's": {"25 °C": {"r²SCAN+rVV10": 3.9, "PBEsol": 1.7, "RPBE": 1.9}, "200 °C": {"r²SCAN+rVV10": 2.4, "PBEsol": 1.1, "RPBE": 1.2}, "400 °C": {"r²SCAN+rVV10": 1.7, "PBEsol": 0.8, "RPBE": 0.9}}, "change_in_the_step's_energy_at_this_coverage_meV_per_ang": {"r²SCAN+rVV10": -31, "PBEsol": -14, "RPBE": -15}, "clean_step_energy_from_thicker_slabs_meV_per_ang": {"r²SCAN+rVV10": 178, "PBEsol": 191, "RPBE": 150}, "sites": [{"site": 1, "place": "in the terrace", "nearest_atoms": "6 Co of the terrace at 2.43 to 2.46 Å and 3 Co beneath the surface at 2.46 to 2.47 Å", "above_the_terrace's_plane_ang": 0.0, "energy_relative_to_that_in_the_terrace_eV": {"r²SCAN+rVV10": 0.0, "PBEsol": 0.0, "RPBE": 0.0}, "moment_muB": {"r²SCAN+rVV10": -0.1, "PBEsol": -0.1, "RPBE": -0.1}, "neighbours_from_the_guest_ang": ["Co 1.22 -2.10 -0.01", "Co 1.22 2.10 -0.04", "Co -1.22 -2.10 -0.01", "Co -1.22 2.10 -0.04", "Co 2.46 0.01 -0.04", "Co -2.46 0.01 -0.04", "Co 0.00 -1.42 -2.01", "Co 1.24 0.72 -2.02", "Co -1.24 0.72 -2.02"]}, {"site": 2, "place": "in the edge", "nearest_atoms": "1 Co beneath the surface at 2.37 Å, 2 Co of the foot at 2.39 Å, 2 Co of the terrace at 2.39 Å and 2 Co of the edge at 2.44 Å", "beyond_the_edge_ang": -0.1, "above_the_edge_ang": -0.1, "energy_relative_to_that_in_the_terrace_eV": {"r²SCAN+rVV10": -0.23, "PBEsol": -0.1, "RPBE": -0.11}, "moment_muB": {"r²SCAN+rVV10": -0.1, "PBEsol": -0.1, "RPBE": -0.1}, "neighbours_from_the_guest_ang": ["Co 0.00 -1.35 -1.94", "Co -1.22 0.85 -1.86", "Co 1.22 0.85 -1.86", "Co -1.22 -2.06 0.06", "Co 1.22 -2.06 0.06", "Co 2.44 0.03 0.02", "Co -2.44 0.03 0.02"]}, {"site": 3, "place": "in the foot", "nearest_atoms": "2 Co of the edge at 2.39 Å, 2 Co of the terrace at 2.42 Å, 5 Co beneath the surface at 2.45 to 2.52 Å and 2 Co of the foot at 2.47 Å", "beyond_the_edge_ang": 0.76, "above_the_edge_ang": -2.0, "energy_relative_to_that_in_the_terrace_eV": {"r²SCAN+rVV10": 0.5, "PBEsol": 0.45, "RPBE": 0.39}, "moment_muB": {"r²SCAN+rVV10": 0.0, "PBEsol": -0.1, "RPBE": -0.1}, "neighbours_from_the_guest_ang": ["Co 1.22 -0.84 1.88", "Co -1.22 -0.84 1.88", "Co 1.23 2.09 -0.02", "Co -1.23 2.09 -0.02", "Co 1.23 0.68 -2.01", "Co -1.23 0.68 -2.01", "Co 2.47 -0.01 0.04", "Co -2.47 -0.01 0.04", "Co 0.00 -1.46 -2.00", "Co 1.24 -2.19 -0.01", "Co -1.24 -2.19 -0.01"]}, {"site": 4, "place": "added against the step", "nearest_atoms": "1 Co of the foot at 2.28 Å, 2 Co of the terrace at 2.32 Å and 2 Co of the edge at 2.35 Å", "beyond_the_edge_ang": 1.96, "above_the_edge_ang": -0.21, "energy_relative_to_that_in_the_terrace_eV": {"r²SCAN+rVV10": 0.28, "PBEsol": 0.49, "RPBE": 0.42}, "moment_muB": {"r²SCAN+rVV10": 0.0, "PBEsol": -0.1, "RPBE": -0.1}, "neighbours_from_the_guest_ang": ["Co 0.00 -1.31 -1.87", "Co -1.24 0.89 -1.75", "Co 1.24 0.89 -1.75", "Co -1.24 -1.99 0.14", "Co 1.24 -1.99 0.14", "Co -2.46 -1.23 -1.75", "Co 2.46 -1.23 -1.75"]}, {"site": 5, "place": "added on the terrace, in an hcp hollow", "nearest_atoms": "3 Co of the terrace at 2.22 to 2.23 Å", "above_the_terrace's_plane_ang": 1.63, "energy_relative_to_that_in_the_terrace_eV": {"r²SCAN+rVV10": 1.33, "PBEsol": 1.43, "RPBE": 1.21}, "moment_muB": {"r²SCAN+rVV10": -0.2, "PBEsol": -0.1, "RPBE": -0.1}, "neighbours_from_the_guest_ang": ["Co -1.28 -0.73 -1.67", "Co 1.28 -0.73 -1.67", "Co 0.00 1.48 -1.66", "Co 0.00 -2.80 -1.63", "Co 2.44 1.42 -1.65", "Co -2.44 1.42 -1.65"]}, {"site": 6, "place": "added on the terrace, in an fcc hollow", "nearest_atoms": "3 Co of the terrace at 2.24 Å", "above_the_terrace's_plane_ang": 1.69, "energy_above_this_place's_lowest_in_the_relaxations_eV": {"PBEsol": 0.04}, "moment_muB": {"PBEsol": -0.1}}], "clean_slab_in_PBEsol": {"work_function_eV": 4.91, "atom_of_the_terrace": {"neighbours_within_2.9_ang": 9, "filled_d_states'_centre_relative_to_the_Fermi_level_eV": -2.08}, "atom_of_the_foot": {"neighbours_within_2.9_ang": 11, "filled_d_states'_centre_relative_to_the_Fermi_level_eV": -2.21}, "atom_of_the_edge": {"neighbours_within_2.9_ang": 7, "filled_d_states'_centre_relative_to_the_Fermi_level_eV": -2.0}}, "bulk_lattices_ang": {"r²SCAN+rVV10": {"a": 3.503}, "PBEsol": {"a": 3.462}, "RPBE": {"a": 3.552}}, "bulk_moments_muB": {"r²SCAN+rVV10": 1.88, "PBEsol": 1.62, "RPBE": 1.7}, "run_times": ["r²SCAN+rVV10 fit of a bulk lattice, in VASP (1 atoms): 258 s on 16 vCPUs (AMD EPYC).", "PBEsol fit of a bulk lattice, in VASP (1 atoms): 46 s on 16 vCPUs (Intel Xeon).", "RPBE fit of a bulk lattice, in VASP (1 atoms): 104 s on 16 vCPUs (AMD EPYC).", "PBEsol relaxation of a slab, in VASP, which ended unfinished, 2 runs (27 atoms): 2,250 to 3,512 s each on 16 vCPUs (AMD EPYC).", "PBEsol relaxation of a slab, in VASP (27 atoms): 654 s on 16 vCPUs (AMD EPYC).", "PBEsol relaxation of a slab, in VASP, 6 runs (81 to 82 atoms): 2,257 to 3,843 s each on 32 vCPUs (AMD EPYC).", "PBEsol single point of a slab, in VASP, 7 runs (81 to 82 atoms): 2,754 to 5,106 s each on 32 vCPUs (AMD EPYC, Intel Xeon).", "r²SCAN+rVV10 single point of a slab, in VASP, 5 runs (81 to 82 atoms): 5,551 to 19,117 s each on 32 vCPUs (AMD EPYC, Intel Xeon).", "RPBE single point of a slab, in VASP, 5 runs (81 to 82 atoms): 4,174 to 5,711 s each on 32 vCPUs (AMD EPYC, Intel Xeon)."]}